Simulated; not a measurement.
{"series": "Selective deposition: each precursor on a layer of nPrCOOH [butanoic acid] on bare TiN(100)", "what_changes": "the precursor", "about": "These values are gathered from the members' own records, and the series may have further members that aren't given here. A pair of members is compared in the methods that have both. The methods disagree on it if two put it in opposite orders, each by more than any stated margin, and it's otherwise too close to tell if one is within that margin. Signs are counted likewise. A percentage is null where the mean size is within the margin. Agreement between methods doesn't show that they're right.", "quantities": [{"quantity": "the whole precursor's adsorption energy on the full layer, in eV", "methods_and_checks": ["Plane-wave PAW DFT on slabs in the DFT code. Learned potentials proposed the structures, r²SCAN+rVV10 converged them, and any other method is a single point on those. Energies have no zero-point terms. Each member has the fastest of its searched reactions, by transition-state theory at 250 °C and 10 Pa, so the sort can change along the series. A product can fall back until its by-product leaves, or until a further step uses it up, which is assumed to take a second. An H atom that splits off an arriving molecule on a metal is assumed not to return. The layer is one packing in a small periodic cell, on an ideal slab, and a missing molecule repeats in every cell. A real layer has a range of gaps, and boundaries and dirt, and can spread aside to make room. A co-reactant can also change it, as by hydrolysing a silane's remaining ligands. So these numbers don't say whether a real film grows. No barrier in a layer has been checked against a measurement. Forty cases on layers were searched again, from another seed and with twice the effort. In r²SCAN+rVV10, 76 bound states moved by 0.06 eV on average (5% of the binding), and three were lower by 0.2 to 0.9 eV. 126 reactions' tops moved by 0.15 eV (13% of their mean distance from the gas's level): 12 were lower by 0.2 to 1.3 eV, and 14 higher by 0.2 to 1.0. So the fastest rate at 250 °C moved over a hundredfold on 17 of 75 faces. Both searches share their potentials and their rules for sites, and can miss the same path. These are calculated steps on ideal slabs, and no forecast of whether or where a film grows, even where the methods agree. A rule that we built on such steps called 22 of 50 published cases of selective deposition rightly (44%), where always saying “no selectivity” gets 25."], "members": [{"member": "MoCl₅ [molybdenum pentachloride]", "note": "It's held by a transfer of charge, with no bond, and so this depends on its coverage.", "r²SCAN+rVV10": -1.82, "rev-vdW-DF2": -1.33, "optB88-vdW": -1.61}, {"member": "MoO₂Cl₂ [dichlorodioxomolybdenum]", "note": "It's held by a transfer of charge, with no bond, and so this depends on its coverage.", "r²SCAN+rVV10": -0.79, "rev-vdW-DF2": -0.6, "optB88-vdW": -0.82}, {"member": "Ru(tmm)(CO)₃ [tricarbonyl(trimethylenemethane)ruthenium]", "r²SCAN+rVV10": -0.47, "rev-vdW-DF2": -0.37, "optB88-vdW": -0.61}, {"member": "RuO₄ [ruthenium tetroxide]", "note": "It's held by a transfer of charge, with no bond, and so this depends on its coverage.", "r²SCAN+rVV10": -1.28, "rev-vdW-DF2": -0.98, "optB88-vdW": -1.21}]}, {"quantity": "the energy of the fastest reaction's top on the full layer, from the reactants, in eV"}, {"quantity": "the whole precursor's adsorption energy on the layer with one molecule missing, in eV", "methods_and_checks": ["Plane-wave PAW DFT on slabs in the DFT code. Learned potentials proposed the structures, r²SCAN+rVV10 converged them, and any other method is a single point on those. Energies have no zero-point terms. Each member has the fastest of its searched reactions, by transition-state theory at 250 °C and 10 Pa, so the sort can change along the series. A product can fall back until its by-product leaves, or until a further step uses it up, which is assumed to take a second. An H atom that splits off an arriving molecule on a metal is assumed not to return. The layer is one packing in a small periodic cell, on an ideal slab, and a missing molecule repeats in every cell. A real layer has a range of gaps, and boundaries and dirt, and can spread aside to make room. A co-reactant can also change it, as by hydrolysing a silane's remaining ligands. So these numbers don't say whether a real film grows. No barrier in a layer has been checked against a measurement. Forty cases on layers were searched again, from another seed and with twice the effort. In r²SCAN+rVV10, 76 bound states moved by 0.06 eV on average (5% of the binding), and three were lower by 0.2 to 0.9 eV. 126 reactions' tops moved by 0.15 eV (13% of their mean distance from the gas's level): 12 were lower by 0.2 to 1.3 eV, and 14 higher by 0.2 to 1.0. So the fastest rate at 250 °C moved over a hundredfold on 17 of 75 faces. Both searches share their potentials and their rules for sites, and can miss the same path. These are calculated steps on ideal slabs, and no forecast of whether or where a film grows, even where the methods agree. A rule that we built on such steps called 22 of 50 published cases of selective deposition rightly (44%), where always saying “no selectivity” gets 25."], "members": [{"member": "MoCl₅ [molybdenum pentachloride]", "note": "It binds more strongly beyond a barrier to its entry. It's held by a transfer of charge, with no bond, and so this depends on its coverage.", "r²SCAN+rVV10": -2.16, "rev-vdW-DF2": -1.54, "optB88-vdW": -1.88}, {"member": "MoO₂Cl₂ [dichlorodioxomolybdenum]", "note": "It binds more strongly beyond a barrier to its entry. It's held by a transfer of charge, with no bond, and so this depends on its coverage.", "r²SCAN+rVV10": -0.79, "rev-vdW-DF2": -0.62, "optB88-vdW": -0.82}, {"member": "Ru(tmm)(CO)₃ [tricarbonyl(trimethylenemethane)ruthenium]", "r²SCAN+rVV10": -0.39, "rev-vdW-DF2": -0.33, "optB88-vdW": -0.54}, {"member": "RuO₄ [ruthenium tetroxide]", "r²SCAN+rVV10": -5.36, "rev-vdW-DF2": -4.13, "optB88-vdW": -4.59}]}, {"quantity": "the energy of the fastest reaction's top on the layer with one molecule missing, from the reactants, in eV"}]}